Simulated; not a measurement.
{"property": "cleavage with guests", "host": "Ir", "host_structure": "fcc", "plane": "(1 1 1)", "guest": "H between sites", "coverage": "3.91 per nm², which is 1 in 4 of the plane's own cells", "series": ["The cleavage of fcc Ir on (1 1 1), with guests between sites, 1 in 4 cells", "The cleavage of fcc Ir on (1 1 1), with H between sites"], "definition": "The guests lie in an ordered sheet at the cut. The work of separation is the energy to part the crystal at a cut, per unit area, and so is the sum of the two new faces' energies. The rigid one moves the two sides apart with no atom relaxed, and the traction is its slope with the opening. The relaxed work's change for each guest is the guest's energy on the new face less that in the crystal, which is the segregation energy in Rice and Wang's theory of embrittlement. A negative one weakens the crystal. The number of guests is fixed, as in a fast fracture, and every cell is neutral. The relaxed work takes them from their lowest form in the crystal to their lowest on a face, and the rigid one parts the crystal as it has relaxed around them. The rigid values are those of one cut. The cut one layer further along, or one that leaves the guests on the other half, can be weaker. Other defects of the same atoms in the crystal, such as a guest on a host atom's site, with that atom pushed out, weren't searched, and may be lower. The z axis is the plane's normal, so a slab's upper face is (1 1 1).", "method": "r²SCAN in VASP 6.6.1 (a patched build), on 28 sites that are 15.5 Å thick, in a cell of 5.44 × 5.44 Å at 60°, with about 12.5 Å of vacuum once they're apart. The learned potential PET-MAD ranked the plane's cuts, of which r²SCAN's lowest was taken, and searched the clean faces for a reconstruction in this cell. It then relaxed the guest from a grid over the faces and from just under them, and from the crystal's empty spheres near the cut, in 146 relaxations. r²SCAN relaxed the lowest forms, and every value and structure here is DFT's. In the crystal the plane's lattice and the cell's lean were held, and its height relaxed on the coarser mesh, so the traction at no opening isn't quite zero. The guest was given no moment of its own in its relaxations. In the guest's relaxations, the host's own atoms were given moments only on a face whose clean form has some. Proposed forms in which a layer peels off, or a whole dense plane of a clean face slides onto other sites, were left out, since in a metastable crystal they begin another phase. The slab's middle, with 4 of its atoms, was held as in the crystal. The rest was relaxed on 25 k-points, and the energy is on 75 k-points, with Methfessel–Paxton smearing of 0.16 eV and, where its faces differ, a dipole correction. A relaxation had that only if the slab has a gap and its two vacuum levels differ by over 1 eV. The closed cell has the same points in the plane, and its cut was opened by lengthening its third vector, with fewer points along that as it opens, which can move the curve's tail by up to 3% of the work. All values are from plane waves to 600 eV and the PAW datasets Ir_sv_GW and H_GW. Stresses were corrected for the basis's Pulay stress. Moments, parallel on each face, were tried on any d elements among the atoms that lose bonds. A magnetic state is given if it's over 4 meV lower, so where moments are just setting in, a traction can be too high by a few per cent of the peak. PBEsol, RPBE and r²SCAN+rVV10 repeated the key energies, and the traction at r²SCAN's peak, as single points on its structures, strained to their own lattices, but for r²SCAN+rVV10, which is on r²SCAN's. The other functionals had the starting moments of r²SCAN's magnetic states, and tried no others. Bader's charges are from critic2. Neighbours are listed out to 3.32 Å, or to 1.22 times the nearest one's distance if that is more, and gaps are those on the k-mesh. There is no spin–orbit coupling, zero-point motion or temperature.", "known_errors": "On the cases calculated so far, the main method passed its check against published measurements, most of them taken from abstracts or at second hand: against hydrogen's measured heats of adsorption on metals, less those of solution, the sign was right in 16 of 16. The size was off by 27% (0.19 eV) at the median of 16, and typically 1.3 times the measured one, and the order was right in 96% of the pairs whose measurements differ by over 30%. In a few tests, a finer k-mesh, a thicker slab or single points in a second code, our DFT code, moved a guest's change in the relaxed work by about 0.01 eV, or under 1% of its cell's work. A harder search of 9 random cases moved none by over 0.01 eV. Those forms are included, but a face, or a guest on a site, may have a lower one too. The changes in the rigid work and the traction depend far more on the guest's form, and on how it lies to the cut: with N in AlN, two equally low forms give the first as 0.0 and −1.0 eV. ", "change_in_the_relaxed_work_eV_per_guest": {"r2SCAN": -1.65, "PBEsol": -1.45, "RPBE": -1.5, "r2SCAN+rVV10": -1.65}, "agreement_on_that_change": "The methods agree on the sign. They span 0.2 eV, or 13% of their mean size.", "change_in_the_relaxed_work_percent": {"r2SCAN": -20.5, "PBEsol": -17.1, "RPBE": -22.1, "r2SCAN+rVV10": -17.6}, "change_in_the_rigid_work_eV_per_guest": {"r2SCAN": -1.4, "PBEsol": -1.32, "RPBE": -1.26, "r2SCAN+rVV10": -1.4}, "change_in_the_peak_traction_percent": {"r2SCAN": -14.5, "PBEsol": -13.3, "RPBE": -14.3, "r2SCAN+rVV10": -13.7}, "agreement_on_the_traction's_change": "The methods agree on the sign. They span 1.2 percentage points, or 9% of their mean size.", "relaxed_work_of_separation_J_per_m2": {"with_guests": {"r2SCAN": 4.01, "PBEsol": 4.41, "RPBE": 3.23, "r2SCAN+rVV10": 4.86}, "clean": {"r2SCAN": 5.04, "PBEsol": 5.33, "RPBE": 4.15, "r2SCAN+rVV10": 5.9}}, "peak_traction_GPa": {"with_guests": {"r2SCAN": 36.3, "PBEsol": 38.8, "RPBE": 32.0, "r2SCAN+rVV10": 38.9}, "clean": {"r2SCAN": 42.5, "PBEsol": 44.7, "RPBE": 37.3, "r2SCAN+rVV10": 45.1}}, "cut": {"bonds_broken_in_the_cell": "12 Ir–Ir of 2.72 Å", "outermost_atoms": "4 Ir on both faces", "gap_between_its_atomic_planes_ang": 2.22}, "perfect_crystal_r2SCAN": {"space_group": "Fm-3m (225)", "conventional_cell_to_which_the_indices_refer": {"a_ang": 3.843}, "atoms": [{"element": "Ir", "neighbours_ang": "12 Ir at 2.718", "bader_charge_e": 0.0}]}, "guest_in_the_crystal_r2SCAN": {"distance_from_the_cut's_middle_ang": 0.0, "neighbours_ang": "6 Ir at 1.965", "bader_charge_e": -0.01, "expansion_along_the_normal_on_the_coarser_mesh_ang": 0.09, "that_on_the_finer_mesh_estimated_from_its_remaining_stress_ang": 0.05, "starts_on_the_coarser_mesh": [{"start": "one of the search's", "ended": "as the one given"}, {"start": "one of the search's", "energy_eV": 0.18, "distance_from_the_cut's_middle_ang": 0.46, "neighbours_ang": "1 Ir at 1.741, 3 Ir at 1.768, 6 Ir at 3.160, 3 Ir at 3.202, 3 Ir at 3.295"}, {"start": "a shake of the best", "energy_eV": 0.0}], "structure": {"cell_ang": [[5.435, 0.0, 0.0], [2.718, 4.707, 0.0], [-2.718, -1.569, 15.619]], "atoms_ang": ["Ir 1.367 0.775 1.137", "Ir 2.703 1.576 3.353", "Ir 4.061 2.358 5.575", "Ir 5.421 3.142 7.800", "Ir 6.780 3.926 10.026", "Ir 8.138 4.708 12.248", "Ir 9.474 5.509 14.463", "Ir 2.703 3.142 1.122", "Ir 4.059 3.925 3.353", "Ir 5.421 4.711 5.579", "Ir 6.779 5.496 7.800", "Ir 8.138 6.280 10.022", "Ir 9.500 7.066 12.248", "Ir 10.856 7.849 14.479", "Ir 4.039 0.775 1.137", "Ir 5.421 1.573 3.363", "Ir 6.780 2.358 5.575", "Ir 8.138 3.142 7.800", "Ir 9.497 3.926 10.026", "Ir 10.856 4.711 12.238", "Ir 12.238 5.509 14.463", "Ir 5.421 3.169 1.137", "Ir 6.782 3.925 3.353", "Ir 8.138 4.711 5.575", "Ir 9.497 5.496 7.800", "Ir 10.856 6.281 10.026", "Ir 12.212 7.066 12.248", "Ir 13.574 7.822 14.463", "H 5.421 1.573 -0.009"]}}, "guest_on_a_face_r2SCAN": {"face": "upper", "height_over_the_host's_outermost_atom_ang": 1.58, "neighbours_ang": "1 Ir at 1.585, 6 Ir at 3.195", "bader_charge_e": -0.06, "work_function_eV": {"upper_face": 5.47, "lower_face": 5.53}, "starts_on_the_coarser_mesh": [{"start": "one of the search's", "ended": "as the one given"}, {"start": "one of the search's", "energy_eV": 0.09, "face": "upper", "height_over_the_host's_outermost_atom_ang": 1.02, "neighbours_ang": "3 Ir at 1.889, 3 Ir at 3.307"}, {"start": "one of the search's", "energy_eV": 0.12, "face": "upper", "height_over_the_host's_outermost_atom_ang": 0.98, "neighbours_ang": "3 Ir at 1.877, 1 Ir at 3.174, 3 Ir at 3.302"}, {"start": "a shake of the best", "energy_eV": 0.0}], "structure": {"cell_ang": [[5.435, 0.0, 0.0], [2.718, 4.707, 0.0], [0.0, 0.0, 25.8]], "atoms_ang": ["Ir 1.358 0.785 6.304", "Ir 2.718 1.569 8.465", "Ir 4.076 2.354 10.682", "Ir 5.435 3.138 12.907", "Ir 6.794 3.923 15.112", "Ir 8.150 4.706 17.356", "Ir 9.512 5.492 19.597", "Ir 2.718 3.138 6.303", "Ir 4.076 3.922 8.465", "Ir 5.435 4.707 10.674", "Ir 6.794 5.492 12.907", "Ir 8.154 6.276 15.144", "Ir 9.512 7.064 17.356", "Ir 10.872 7.845 19.502", "Ir 4.076 0.786 6.303", "Ir 5.435 1.569 8.465", "Ir 6.794 2.354 10.674", "Ir 8.153 3.138 12.907", "Ir 9.512 3.925 15.144", "Ir 10.873 4.706 17.356", "Ir 12.229 5.494 19.502", "Ir 5.434 3.138 6.303", "Ir 6.794 3.923 8.463", "Ir 8.152 4.707 10.674", "Ir 9.512 5.492 12.907", "Ir 10.869 6.276 15.144", "Ir 12.229 7.061 17.340", "Ir 13.586 7.845 19.502", "H 1.358 0.785 21.182"]}}, "clean_slab_r2SCAN": {"work_function_eV": 5.52, "largest_move_from_the_crystal's_sites_ang": 0.06}, "rigid_opening_with_guests_r2SCAN": {"columns": ["opening_ang", "energy_J_per_m2", "traction_GPa"], "rows": ["0 | 0.0 | 2.0", "0.25 | 0.513 | 32.5", "0.41 | 1.072 | 36.3", "0.45 | 1.217 | 36.2", "0.65 | 1.909 | 32.3", "0.9 | 2.62 | 24.4", "1.4 | 3.489 | 11.6", "2.2 | 4.015 | 3.36", "apart | 4.242 | –"]}, "rigid_opening_clean_r2SCAN": {"columns": ["opening_ang", "energy_J_per_m2", "traction_GPa"], "rows": ["0 | 0.0 | 0.13", "0.25 | 0.559 | 36.9", "0.45 | 1.374 | 42.5", "0.65 | 2.193 | 38.8", "0.9 | 3.059 | 30.3", "1.4 | 4.162 | 15.0", "2.2 | 4.844 | 4.21", "apart | 5.117 | –"]}, "run_times": ["r²SCAN relaxation of the crystal, in VASP (1 atoms): 229 s on 16 vCPUs (AMD EPYC).", "a search of cuts and their faces on the learned potential PET-MAD (7 atoms): 72 s on 16 vCPUs (Intel Xeon).", "r²SCAN relaxation of a slab, in VASP (7 atoms): 129 s on 16 vCPUs (AMD EPYC).", "r²SCAN trial of moments, in VASP (7 atoms): 237 s on 16 vCPUs (Intel Xeon).", "r²SCAN relaxation of a slab, from a shake, in VASP (7 atoms): 463 s on 16 vCPUs (Intel Xeon).", "a search of faces in a wider cell on the learned potential PET-MAD (28 atoms): 228 s on 16 vCPUs (AMD EPYC).", "r²SCAN relaxation of a slab, in VASP, 4 runs (28 to 29 atoms): 318 to 1,739 s each on 32 vCPUs (AMD EPYC).", "r²SCAN trial of moments, in VASP (28 atoms): 802 s on 32 vCPUs (AMD EPYC).", "r²SCAN relaxation of a slab, from a shake, in VASP, 2 runs (28 to 29 atoms): 2,228 to 3,893 s each on 32 vCPUs (AMD EPYC, Intel Xeon).", "a search of a guest's sites on the learned potential PET-MAD (28 atoms): 66 s on 16 vCPUs (AMD EPYC).", "r²SCAN single point of the closed cell, in VASP, 3 runs (28 to 29 atoms): 291 to 727 s each on 32 vCPUs (AMD EPYC).", "r²SCAN single point of a slab, in VASP, 4 runs (28 to 29 atoms): 867 to 2,609 s each on 32 vCPUs (AMD EPYC, Intel Xeon).", "r²SCAN single point of a partly opened cut, in VASP, 13 runs (28 to 29 atoms): 571 to 1,535 s each on 32 vCPUs (AMD EPYC, Intel Xeon).", "PBEsol relaxation of the crystal, in VASP (1 atoms): 30 s on 16 vCPUs (AMD EPYC).", "PBEsol single point of the closed cell, in VASP, 2 runs (28 to 29 atoms): 295 to 303 s each on 32 vCPUs (AMD EPYC).", "PBEsol single point of a slab, in VASP, 4 runs (28 to 29 atoms): 320 to 661 s each on 32 vCPUs (AMD EPYC, Intel Xeon).", "PBEsol single point of a partly opened cut, in VASP, 2 runs (28 to 29 atoms): 271 to 283 s each on 32 vCPUs (Intel Xeon).", "RPBE relaxation of the crystal, in VASP (1 atoms): 33 s on 16 vCPUs (AMD EPYC).", "RPBE single point of the closed cell, in VASP, 2 runs (28 to 29 atoms): 279 to 564 s each on 32 vCPUs (AMD EPYC).", "RPBE single point of a slab, in VASP, 4 runs (28 to 29 atoms): 313 to 458 s each on 32 vCPUs (AMD EPYC, Intel Xeon).", "RPBE single point of a partly opened cut, in VASP, 2 runs (28 to 29 atoms): 412 to 557 s each on 32 vCPUs (AMD EPYC).", "r²SCAN+rVV10 single point of the closed cell, in VASP, 2 runs (28 to 29 atoms): 389 to 786 s each on 32 vCPUs (AMD EPYC, Intel Xeon).", "r²SCAN+rVV10 single point of a slab, in VASP, 4 runs (28 to 29 atoms): 949 to 1,723 s each on 32 vCPUs (AMD EPYC, Intel Xeon).", "r²SCAN+rVV10 single point of a partly opened cut, in VASP, 2 runs (28 to 29 atoms): 936 to 1,336 s each on 32 vCPUs (AMD EPYC, Intel Xeon).", "a search of a guest's sites under the faces on the learned potential PET-MAD (28 atoms): 43 s on 16 vCPUs (Intel Xeon).", "a search of a guest's sites in the crystal on the learned potential PET-MAD (28 atoms): 91 s on 16 vCPUs (Intel Xeon).", "r²SCAN relaxation of the crystal with its guest, in VASP, 2 runs (29 atoms): 612 to 965 s each on 32 vCPUs (AMD EPYC).", "r²SCAN relaxation of the crystal with its guest, from a shake, in VASP (29 atoms): 4,047 s on 32 vCPUs (AMD EPYC)."]}